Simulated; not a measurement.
{"subject": "Segregation of B to the Σ13 (31-40)[0001] symmetric tilt boundary of Ru (hcp)", "series": ["Guests at the Σ13 (31-40)[0001] symmetric tilt boundary of Ru (hcp), in which the guest changes", "B at the grain boundaries of Ru (hcp), in which the boundary changes", "B at the Σ13 (31-40)[0001] symmetric tilt boundary of hcp metals, in which the host changes"], "method": "Plane-wave PAW r²SCAN, at a cutoff of 450 eV, with no spin–orbit coupling, zero-point energy or entropy. The periodic cell has 144 sites and one guest for every 0.83 nm² of the boundary, 8.5 Å from its images. Its size is fixed, and its second boundary, whose atoms are held, is 12.0 Å away. The learned potential PET-MAD proposed forms at the boundary from 67 starts. r²SCAN relaxed 7 of those forms, mostly the likeliest to be lowest. The perfect crystal, in a cell of 96 sites, was searched likewise. The starts had the guest both on sites and in holes, and an atom that it replaces goes to the perfect crystal. A guest beside a vacancy wasn't tried, and a large one may lie lower there. Relaxations ran to 0.015 eV/Å, looser than the program's default, on 5 k-points with a Gaussian smearing of 0.25 eV. Each energy is a single point on 30 k-points, at a smearing of 0.15 eV, with a search for lower electronic states, extrapolated to no smearing. In those the program solves a few k-points and interpolates to the rest, which isn't its default, and the search's trials take a coarser mesh. The other cells' meshes are about as dense. The other methods are such single points on r²SCAN's lowest structures, scaled to their own volume of Ru: PBEsol (360 eV, lengths × 0.9954) and RPBE (360 eV, lengths × 1.0116). Neighbours are an element's atoms up to 1.25 times as far as its nearest. A segregation energy is a form's energy less that of the guest's lowest form in the perfect crystal, so a negative one means that the boundary binds it. Whether the guest would dissolve or precipitate isn't tested.", "known_errors": "In our tests on 14 cases in metals, twice the area moved the lowest segregation energy by 0.04 eV on average (6% of the mean size, and at most 0.20 eV), and the change in the work of separation by 0.05 eV on average (5% of the mean size, and at most 0.39 eV). Harder searches on other potentials found a form over 0.05 eV lower, in the bulk or at the boundary, in none of 40 random cases, and on the faces in 1 of 40.", "lab_check": "This sort missed its lab check, of segregation energies in metals. Differences between guests' enthalpies in one metal were off by 0.43 eV, or 139% of their measured size. The median of three of our higher-energy boundaries stood for a polycrystal. Ours is the lowest site's energy at 0 K, while a measurement is made hot, and averages over many sites.", "clean_boundary": {"method": "r²SCAN", "crystal": "hcp", "sigma": 13, "disorientation_deg": 27.8, "work_of_separation_J_m2": 5.06, "roomiest_hole_radius_A": 1.99, "roomiest_hole_radius_in_the_bulk_A": 1.89, "repeat_in_coincidence_cells": 1, "found_by": "A search of 13,219 trials on interatomic potentials, ranked by the learned PET-MAD, varied the grains' slide, the boundary's number of atoms and its repeat, at the crystal's composition. r²SCAN relaxed the lowest candidates, and this is the lowest of those that ended soundly, or the simplest that ties with it."}, "in_the_perfect_crystal": [{"form": "interstitial", "r²SCAN": {"nearest_site_of_the_clean_cell_A": 1.89, "guest_to_neighbours_A": {"Ru": [2.02, 2.02, 2.02, 2.02, 2.02, 2.02]}, "guest_Voronoi_volume_A3": 8.2, "largest_move_of_the_host_A": 0.13, "guest_Bader_charge_e": -0.12}}, {"form": "in place of Ru", "r²SCAN": {"site_without_the_guest": {"neighbours": "12 Ru at a mean 2.67 Å", "Voronoi_volume_A3": 13.5}, "guest_off_that_site_A": 0.63, "guest_to_neighbours_A": {"Ru": [2.19, 2.19, 2.45, 2.46, 2.48, 2.48]}, "guest_Voronoi_volume_A3": 12.8, "largest_move_of_the_host_A": 0.06, "guest_Bader_charge_e": -0.16, "above_the_lowest_eV": 1.07}}], "at_the_boundary": [{"form": "interstitial, 0.7 Å from the plane", "such_places_per_nm2": 4.81, "r²SCAN": {"nearest_site_of_the_clean_cell_A": 1.8, "guest_to_neighbours_A": {"Ru": [2.01, 2.11, 2.12, 2.39, 2.46, 2.46, 2.47, 2.47]}, "guest_Voronoi_volume_A3": 10.1, "largest_move_of_the_host_A": 0.22, "guest_Bader_charge_e": -0.08, "segregation_energy_eV": -1.81}}, {"form": "interstitial, 2.1 Å from the plane", "such_places_per_nm2": 4.81, "r²SCAN": {"nearest_site_of_the_clean_cell_A": 1.12, "guest_to_neighbours_A": {"Ru": [1.98, 2.02, 2.15, 2.42, 2.44]}, "guest_Voronoi_volume_A3": 10.3, "largest_move_of_the_host_A": 0.91, "guest_Bader_charge_e": -0.04, "segregation_energy_eV": -1.42}}, {"form": "in place of Ru, 0.6 Å from the plane", "such_places_per_nm2": 4.81, "r²SCAN": {"site_without_the_guest": {"neighbours": "9 Ru at a mean 2.60 Å", "Voronoi_volume_A3": 13.9}, "guest_off_that_site_A": 0.47, "guest_to_neighbours_A": {"Ru": [2.25, 2.27, 2.41, 2.47, 2.47, 2.49, 2.5, 2.52, 2.62]}, "guest_Voronoi_volume_A3": 11.9, "largest_move_of_the_host_A": 0.36, "guest_Bader_charge_e": -0.25, "segregation_energy_eV": -1.23}}, {"form": "interstitial, 0.7 Å from the plane", "such_places_per_nm2": 4.81, "r²SCAN": {"nearest_site_of_the_clean_cell_A": 1.68, "guest_to_neighbours_A": {"Ru": [1.95, 2.01, 2.06, 2.19, 2.2, 2.2]}, "guest_Voronoi_volume_A3": 9.6, "largest_move_of_the_host_A": 0.27, "guest_Bader_charge_e": -0.06, "segregation_energy_eV": -1.04}}, {"form": "interstitial, 0.6 Å from the plane", "such_places_per_nm2": 9.63, "r²SCAN": {"nearest_site_of_the_clean_cell_A": 1.85, "guest_to_neighbours_A": {"Ru": [2.03, 2.03, 2.06, 2.07, 2.08, 2.19]}, "guest_Voronoi_volume_A3": 9.3, "largest_move_of_the_host_A": 0.19, "guest_Bader_charge_e": -0.13, "segregation_energy_eV": -1.03}}, {"form": "in place of Ru, 1.8 Å from the plane (the tightest site)", "such_places_per_nm2": 4.81, "r²SCAN": {"site_without_the_guest": {"neighbours": "11 Ru at a mean 2.64 Å", "Voronoi_volume_A3": 13.3}, "guest_off_that_site_A": 0.55, "guest_to_neighbours_A": {"Ru": [2.2, 2.24, 2.27, 2.28, 2.44, 2.47]}, "guest_Voronoi_volume_A3": 12.1, "largest_move_of_the_host_A": 0.3, "guest_Bader_charge_e": -0.15, "segregation_energy_eV": -0.41}}], "lowest_form": {"segregation_energy_eV": {"r²SCAN": -1.81, "PBEsol": -1.96, "RPBE": -1.64}, "agreement": "The methods agree on the sign. In r²SCAN, PBEsol and RPBE the boundary binds the guest. They span 0.32 eV, or 16% of the largest."}, "cohesion": {"method": "The cell is parted at the weakest cut that was found for the clean boundary (others may be as weak) by 13 Å of vacuum, with a dipole correction, and relaxed. The change in the work of separation is the guest's energy on the faces less that in its lowest form at the boundary (Rice and Wang's measure), so a positive one strengthens it and a negative one embrittles it. This is ideal brittle parting, with no plasticity, and it matters only as far as the guest gathers there. r²SCAN relaxed 6 of the potential's forms on the faces. Places that would also send a loosely bound Ru atom of the face to the perfect crystal aren't counted.", "lab_check": "This sort passed its lab check, of the sign of a guest's effect on cohesion in metals. Most of those measurements are loose, and the size of the change is unchecked.", "doubts": ["Some of these results are doubtful; see the notes after them."], "with_the_guest_in_its_lowest_form_on_or_just_under_either_face": {"form": "added, in the outermost plane of a face", "r²SCAN": {"guest_to_neighbours_A": {"Ru": [2.1, 2.2, 2.35, 2.35, 2.43, 2.44]}, "largest_move_of_the_host_A": 0.09, "guest_Bader_charge_e": -0.21, "change_in_work_function_eV": 0.11, "segregation_energy_eV": -1.78}, "change_in_work_of_separation_eV_per_guest": {"r²SCAN": 0.04, "PBEsol": 0.02, "RPBE": 0.12}, "at_this_coverage": {"r²SCAN": {"J_m2": 0.01, "percent_of_the_clean_work": 0.2}}, "agreement": "In RPBE it raises the work of separation of the boundary. In r²SCAN and PBEsol the value is within 0.05 eV of zero. They span 0.10 eV, or 83% of the largest."}, "with_the_guest_left_where_that_cut_finds_it": "the same form", "notes_on_the_results": {"doubts": ["In r²SCAN and RPBE, on the faces, the cell without the guest is magnetic, which may be an artefact."]}}, "structure": {"about": "The lowest form at the boundary, relaxed in r²SCAN, in Å, from the guest outwards. The boundary is normal to z.", "cell": [[8.525, 0.0, 0.0], [4.262, 9.75, 0.0], [0.0, 0.0, 23.99]], "atoms": "B 0.00 0.00 0.00; Ru 0.00 0.74 -1.87; Ru 0.00 0.99 1.86; Ru 0.00 -1.68 1.30; Ru 0.00 -1.96 -1.37; Ru 2.18 -1.14 -0.11; Ru -2.18 -1.14 -0.11; Ru -2.07 1.34 0.14; Ru 2.07 1.34 0.14; Ru 0.00 2.88 -0.04; Ru 2.15 -0.49 2.35; Ru -2.15 -0.49 2.35; Ru -2.14 -0.81 -2.52; Ru 2.14 -0.81 -2.52; Ru 0.00 -0.89 3.84; Ru 2.14 1.79 -2.97; Ru -2.14 1.79 -2.97; Ru 0.00 -1.19 -3.94; Ru 2.13 -3.18 1.56; Ru -2.13 -3.18 1.56; Ru 2.13 2.11 2.89; Ru -2.14 2.11 2.89; Ru 0.00 3.30 -2.69; Ru 0.00 -4.27 0.29; Ru 2.12 -3.48 -1.59; Ru -2.12 -3.48 -1.59; Ru 0.00 3.61 2.55; Ru -2.13 3.83 -1.26; Ru 2.14 3.83 -1.26; Ru 4.26 0.64 -1.70; Ru 2.13 4.00 1.13; Ru -2.13 3.99 1.13; Ru 4.26 0.96 1.77; Ru 0.00 -3.56 3.10; Ru 0.00 1.43 -4.53; Ru -4.26 -1.67 1.29; Ru 0.00 1.73 4.44; Ru -4.26 -2.02 -1.38; Ru 0.00 -3.84 -3.20; Ru 4.26 2.82 -0.04; Ru 2.12 -2.40 4.18; Ru -2.13 -2.40 4.18; Ru 2.13 0.24 4.94; Ru -2.13 0.24 4.94; Ru 2.13 -0.07 -5.03; Ru -2.13 -0.07 -5.03; Ru 2.13 -2.70 -4.28; Ru -2.13 -2.70 -4.28; Ru -4.26 -0.89 3.84; Ru -4.26 -1.20 -3.94; Ru 4.26 3.30 -2.66; Ru -4.27 -4.29 0.29; Ru 4.26 3.61 2.54; Ru 2.13 4.46 -3.75; Ru -2.14 4.45 -3.75; Ru 4.26 1.40 -4.47; Ru 0.00 -2.78 5.69; Ru -4.26 -3.53 3.08; Ru 2.13 4.74 3.63; Ru -2.13 4.74 3.63; Ru 4.26 1.72 4.39; Ru 0.00 -0.15 6.45; Ru 2.14 2.54 -5.58; Ru -2.14 2.54 -5.58; Ru 2.13 2.85 5.49; Ru -2.14 2.85 5.49; Ru 0.00 -0.48 -6.53; Ru 0.00 -3.10 -5.79; Ru -4.26 -3.85 -3.20; Ru 0.00 4.04 -5.25; Ru 0.00 4.36 5.13; Ru 2.13 -1.65 6.78; Ru -2.13 -1.65 6.78; Ru 0.00 2.45 6.99; Ru 0.00 2.14 -7.09; Ru 2.13 -1.98 -6.89; Ru -2.13 -1.98 -6.89; Ru -4.26 -2.78 5.68; Ru -4.26 -0.14 6.44; Ru -4.26 -0.48 -6.52; Ru -4.26 -3.10 -5.78; Ru 2.13 -4.26 6.22; Ru -2.13 -4.26 6.23; Ru 4.26 4.04 -5.24; Ru 2.13 0.99 7.56; Ru -2.13 0.99 7.56; Ru 2.13 0.65 -7.63; Ru -2.13 0.65 -7.63; Ru 4.26 4.36 5.12; Ru 2.13 -4.59 -6.33; Ru -2.13 -4.59 -6.33; Ru 0.00 -2.06 8.27; Ru 4.26 2.13 -7.08; Ru 4.26 2.45 6.98; Ru 0.00 -2.39 -8.38; Ru 0.00 -4.65 7.72; Ru 2.13 3.26 -8.18; Ru -2.13 3.26 -8.18; Ru 2.13 3.59 8.07; Ru -2.13 3.59 8.07; Ru 0.00 0.63 9.09; Ru 0.00 0.25 -9.13; Ru 0.00 4.76 -7.85; Ru -4.26 -2.06 8.26; Ru 2.13 -0.88 9.34; Ru -2.13 -0.88 9.34; Ru -4.26 -2.39 -8.38; Ru 2.13 -3.50 8.82; Ru -2.13 -3.50 8.82; Ru 2.13 -1.26 -9.46; Ru -2.13 -1.26 -9.46; Ru -4.26 -4.65 7.73; Ru 2.13 -3.86 -8.96; Ru -2.13 -3.86 -8.96; Ru 0.00 3.22 9.48; Ru 4.26 0.63 9.08; Ru 0.00 2.84 -9.66; Ru 4.26 0.25 -9.12; Ru 4.26 4.76 -7.84; Ru 2.13 1.39 -10.22; Ru -2.13 1.39 -10.22; Ru 2.13 1.75 10.31; Ru -2.13 1.75 10.31; Ru 0.00 -1.43 10.73; Ru 4.26 3.22 9.48; Ru 4.26 2.84 -9.66; Ru 0.00 -1.66 -10.87; Ru 0.00 -3.87 10.43; Ru 0.00 -4.24 -10.48; Ru -4.26 -1.43 10.73; Ru 2.13 3.99 -10.73; Ru -2.13 3.99 -10.73; Ru 2.13 4.39 10.63; Ru -2.13 4.39 10.63; Ru -4.26 -1.66 -10.87; Ru 0.00 1.00 -11.82; Ru -4.26 -3.87 10.43; Ru -4.26 -4.24 -10.48; Ru 2.13 -0.48 11.97; Ru -2.13 -0.48 11.97; Ru 2.13 -3.12 -11.71; Ru -2.13 -3.12 -11.71; Ru 0.00 3.44 11.86; Ru 4.26 1.00 -11.82; Ru 4.26 3.44 11.86"}, "run_times": ["relaxations with the learned potential PET-MAD, which propose the guest's sites, 4 runs (96 to 144 atoms): 93 to 244 s each on 16 vCPUs (AMD EPYC, Intel Xeon).", "r²SCAN relaxation, 13 runs (96 to 145 atoms): 79 to 1,208 s each on 8 vCPUs (AMD EPYC, Intel Xeon).", "r²SCAN single point, with a search for lower electronic states, in the DFT code, 3 runs (96 to 97 atoms): 659 to 976 s each on 8 vCPUs (AMD EPYC).", "PBEsol stresses of the perfect crystal, for its lattice, in the DFT code (2 atoms): 13 s on 16 vCPUs (AMD EPYC).", "PBEsol single point, with a search for lower electronic states, in the DFT code, 2 runs (96 to 97 atoms): 295 to 452 s each on 8 vCPUs (AMD EPYC).", "RPBE stresses of the perfect crystal, for its lattice, in the DFT code (2 atoms): 13 s on 16 vCPUs (AMD EPYC).", "RPBE single point, with a search for lower electronic states, in the DFT code, 2 runs (96 to 97 atoms): 255 to 383 s each on 8 vCPUs (AMD EPYC).", "r²SCAN single point, with a search for lower electronic states, in the DFT code, 7 runs (144 to 145 atoms): 866 to 2,767 s each on 16 vCPUs (AMD EPYC, Intel Xeon).", "PBEsol single point, with a search for lower electronic states, in the DFT code (145 atoms): 392 s on 16 vCPUs (AMD EPYC).", "PBEsol single point, with a search for lower electronic states, in the DFT code, 2 runs (144 atoms): 25 to 36 s each on one H200.", "RPBE single point, with a search for lower electronic states, in the DFT code (145 atoms): 1,153 s on 16 vCPUs (Intel Xeon).", "RPBE single point, with a search for lower electronic states, in the DFT code, 2 runs (144 atoms): 23 to 73 s each on one H200.", "r²SCAN relaxation (144 atoms): 37 s on one H200.", "r²SCAN relaxation, 10 runs (143 to 145 atoms): 1,442 to 5,792 s each on 16 vCPUs (AMD EPYC, AMD EPYC 9755, Intel Xeon).", "r²SCAN single point, with a search for lower electronic states, in the DFT code (144 atoms): 160 s on one H200.", "r²SCAN single point, with a search for lower electronic states, in the DFT code, 2 runs (145 atoms): 4,379 to 5,395 s each on 32 vCPUs (Intel Xeon).", "PBEsol single point, with a search for lower electronic states, in the DFT code (145 atoms): 36 s on one H100.", "RPBE single point, with a search for lower electronic states, in the DFT code (145 atoms): 74 s on one H100."]}